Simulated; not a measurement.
{"material": "P6₃/mmc Ti₂AlC(0001) on R-3c Al₂O₃(0001)", "family": "metals on semiconductors and insulators", "design": {"substrate": "Al2O3", "film": "Ti2AlC", "fit": 1}, "method": "One abrupt interface between two stoichiometric slabs in vacuum, at 0 K, with the film strained to the substrate. Each crystal was relaxed beforehand in r²SCAN+rVV10 in VASP. The learned potential PET-MAD ranked its faces and endings, and with D3 chose the arrangement, and but for a ferromagnet set the film's thinning and inner displacements and each slab's far face, which DFT holds as they are. r²SCAN+rVV10 in our DFT code (PAW, 480 eV, dipole correction) relaxed up to 6 Å on each side of the interface, and the same atoms of each slab alone, for up to three pairs of endings. The values are those of the pair with the highest work of separation less what its two cuts cost in the potential. Band edges are those of the unstrained bulk crystals in HSE06, plus any spin–orbit shift from r²SCAN in VASP, lined up by the atoms' potentials in each slab's middle, and followed to the interface along any field there.", "check_against_measurements": {"summary": "The barriers were compared with published measurements on 249 pairs, whatever face was measured and with a pair's two barriers related by its measured gap, and were 0.45 eV off for electrons and 0.53 for holes (root mean square), with the largest misses on wide gaps. Their differences between two substrates under one metal beat predicting none, though for electrons only narrowly without the gaps of over 5 eV, but those between two metals on one substrate didn't: they were 0.44 eV off against 0.38, though 70% of those measured at 0.2 eV or more had the right sign. The works were compared with those of 62 pairs, mostly from liquid drops on ceramics or glass and then raised by 28% (the median by which the solid metals' calculated surface energies exceed their liquids' measured surface tensions), and were 0.76 J/m² too high on average, most of all on nitrides, SiC and diamond, and their differences were worse than predicting none (1.04 against 0.54 J/m²). The dipole is unchecked. Where two metals' barriers were calculated to differ by 0.65 eV or more, the measured difference was typically a third of that, so a ranking of metals is the calculation's, and may not hold in real contacts. The 25 electron barriers that were calculated at 0.6 eV or less, with 1.5 eV or more for holes, were 0.5 eV too low on average. About a fifth of the library was added after this comparison: most of its magnets, ordered alloys and semimetals, every crystal of over 24 atoms, and those with Pr, Nd or a noble gas. Eleven electron barriers with those metals, seven of them Cr's, were then 0.77 eV off, or 0.43 without Cr on BN, which was 2.2 eV too low. Three more were stopped unfinished.", "properties": {"electron barrier": {"bar": "missed, with an error in a change of substrate of 0.63 eV, against a bar of 0.40 and 1.31 for predicting no change", "least_change_taken_as_resolved": "0.65 eV"}, "hole barrier": {"bar": "missed, with an error in a change of substrate of 0.80 eV, against a bar of 0.40 and 1.71 for predicting no change", "least_change_taken_as_resolved": "0.8 eV"}}, "failed": {"a barrier's change between two metals on one substrate": "an error of 0.44 eV, against a bar of 0.40 and 0.38 for predicting no change", "work of separation": "an error in a change of 1.04 J/m², against a bar of 0.45 and 0.54 for predicting no change"}}, "known_limit": "Against measurements of liquid metals on crystals with a gap, this method's works of separation did worse than predicting no change. They are those of ideal, clean faces, and can be many times the measured ones, above all on diamond, SiC and nitrides. Where a line on other endings gives only their values, their warnings weren't printed. Such an ending may have a field, charge in its bands, next to no gap or rearranged atoms, as about half of those in a test of junctions did. Our DFT code often warns that a k-mesh, which is shifted off Γ, lacks the crystal's symmetry. For 107 bulk crystals with that warning, the HSE06 gaps were within 0.1 eV of VASP's. Its effect on the slabs is untested.", "warnings": ["Nothing tests whether the two crystals would react, or whether this interface could be grown. Other faces, endings or oxygen contents can give very different values."], "substrate": {"formula": "Al2O3", "space_group": "R-3c", "lattice_lengths_A": [4.749, 4.749, 12.952], "face": "(0001)", "cells_in_the_ending": 1, "outer_planes_before_relaxing": "Al, O₃ at 0.8 Å, Al at 1.7 Å, Al at 2.2 Å", "hse06_gap_eV": 8.2, "spin_orbit_coupling_included": false, "bare_ionisation_energy_eV": 7.6, "bare_electron_affinity_eV": -0.6}, "film": {"formula": "Ti2AlC", "space_group": "P6_3/mmc", "lattice_lengths_A": [3.052, 3.052, 13.682], "face": "(0001)", "cells_in_the_ending": 1, "outer_planes_before_relaxing": "Ti, C at 1.1 Å, Ti at 2.3 Å", "bare_work_function_eV": 4.79}, "fit": "7 cells of Ti₂AlC(0001) on 3 of Al₂O₃(0001), with [1-540] along [10-10], in 58.6 Å² and 176 atoms; the film is strained by +1.9% and +1.9% in the plane and −0.9% along its normal", "values": {"electron_barrier_eV": 3.49, "hole_barrier_eV": 4.7, "work_of_separation_J_per_m2": 1.74, "shortest_distance_across_A": 2.52, "interface_dipole_eV": 1.89}, "standard_errors": {}, "definitions": {"electron_barrier_eV": "The substrate's conduction edge less the Fermi level.", "hole_barrier_eV": "The Fermi level less the substrate's valence edge.", "work_of_separation_J_per_m2": "The energy to part the interface into two relaxed slabs, with the film still strained.", "shortest_distance_across_A": "The shortest distance between an atom of the substrate and one of the film.", "interface_dipole_eV": "How far joining raises the film's levels against the substrate's, from where a common vacuum level puts them."}, "search": ["the learned potential PET-MAD, with D3's dispersion, relaxed 64 placings of 2 pairs of endings, and has a work of separation of 2.10 J/m² for this one", "Al₂O₃ ends, before relaxing and in one cell of its face, in Al, O₃ at 0.8 Å, Al at 1.7 Å, Al at 2.2 Å", "Ti₂AlC ends, before relaxing and in one cell of its face, in Ti, C at 1.1 Å, Ti at 2.3 Å"], "other_endings": ["in the same DFT with Ti₂AlC ending in Al, Ti at 2.3 Å, which ranks 0.91 J/m² behind: electron barrier 3.98 eV, hole barrier 4.22 eV, dipole +0.94 eV and work of separation 0.83 J/m²"], "bonding": "shortest distance across 2.52 Å (Ti–Al, the film's atom first); contacts within 1.17 times their covalent radii and 0.7 Å of both atoms' shortest: Ti–Al 10.2 per nm² at 2.52–2.81 Å, Ti–O 10.2 per nm² at 2.55–2.64 Å", "structure": {"cell_A": [[0.0, 8.226, 0.0], [-7.124, -4.113, 0.0], [0.0, 0.0, 43.2]], "symbols": "Al O O O Al Al O O O Al Al O O O Al Al O O O Al Al O O O Al Al O O O Al Al O O O Al Al O O O Al Al O O O Al Al O O O Al Al O O O Al Al O O O Al Al O O O Al Al O O O Al Al O O O Al Al O O O Al Al O O O Al Al O O O Al Al O O O Al Al O O O Al Al O O O Al Al O O O Al Al O O O Al Al O O O Al Al Ti C Ti Al Ti C Ti Al Ti C Ti Al Ti C Ti Al Ti C Ti Al Ti C Ti Al Ti C Ti Al Ti C Ti Al Ti C Ti Al Ti C Ti Al Ti C Ti Al Ti C Ti Al Ti C Ti Al Ti C Ti", "substrate_atoms": 120, "positions_from_the_learned_potential_A": [[-4.75, 2.74, 7.12], [-3.95, 1.27, 7.32], [-3.87, 4.17, 7.32], [-1.68, 2.78, 7.32], [-2.37, 1.37, 8.2], [-7.12, 4.11, 8.46], [-3.11, 0.09, 9.46], [-0.9, 1.37, 9.46], [-3.11, 2.65, 9.46], [-4.75, 2.74, 10.34], [-2.37, 1.37, 10.8], [-4.02, 4.0, 11.64], [-6.2, 2.74, 11.64], [-4.02, 1.48, 11.64], [-2.37, 4.11, 12.48], [-4.75, 2.74, 12.96], [-3.1, 2.85, 13.8], [-5.67, 4.11, 13.8], [-0.73, 1.26, 13.8], [-2.37, 1.37, 14.64], [-4.75, 0.0, 15.12], [-1.65, 2.63, 15.96], [-3.83, 1.37, 15.96], [-1.65, 0.11, 15.96], [-4.75, 2.74, 16.8], [-2.37, 1.37, 17.28], [-5.48, 1.48, 18.12], [-3.29, 2.74, 18.12], [-5.48, 4.0, 18.12], [-2.37, 4.11, 18.92], [-4.76, 2.74, 19.43], [-4.01, 1.29, 20.26], [-3.85, 4.11, 20.27], [-1.63, 2.84, 20.28], [-2.34, 1.41, 21.26], [-4.75, 0.0, 21.45], [-3.23, 0.24, 22.4], [-0.78, 1.36, 22.58], [-3.02, 2.72, 22.42], [-4.71, 2.57, 22.84], [-7.12, -1.37, 7.12], [-6.32, -2.84, 7.32], [-6.25, 0.06, 7.32], [-4.05, -1.33, 7.32], [-4.75, 5.48, 8.2], [-2.37, 4.11, 8.46], [-5.49, 4.2, 9.46], [-3.27, 5.48, 9.46], [-5.49, -1.46, 9.46], [-7.12, -1.37, 10.34], [-4.75, -2.74, 10.8], [-6.4, -0.11, 11.64], [-1.45, 2.74, 11.64], [-6.4, -2.63, 11.64], [-4.75, -0.0, 12.48], [-7.12, -1.37, 12.96], [-5.48, -1.26, 13.8], [-0.92, 4.11, 13.8], [-3.1, 5.37, 13.8], [-4.75, 5.48, 14.64], [-7.12, 4.11, 15.12], [-4.02, -1.48, 15.96], [-6.2, -2.74, 15.96], [-4.02, 4.22, 15.96], [-0.0, 2.74, 16.8], [-4.75, 5.48, 17.28], [-0.73, 1.48, 18.12], [-5.67, -1.37, 18.12], [-0.73, 4.0, 18.12], [-4.75, 0.0, 18.92], [-7.12, -1.38, 19.43], [-6.38, -2.86, 20.34], [-6.23, -0.01, 20.26], [-4.0, -1.28, 20.27], [-4.74, 5.44, 21.26], [-0.0, 8.22, 21.66], [-5.54, 4.1, 22.57], [-3.27, 5.38, 22.42], [-5.31, -1.44, 22.4], [-6.99, -1.26, 22.84], [-2.37, -1.37, 7.12], [-1.57, 5.38, 7.32], [-1.5, 0.06, 7.32], [-6.43, 2.78, 7.32], [-7.12, 1.37, 8.2], [-4.75, -0.0, 8.46], [-0.74, 4.2, 9.46], [-5.65, 1.37, 9.46], [-0.74, 6.76, 9.46], [-2.37, 6.85, 10.34], [-0.0, 5.48, 10.8], [-1.65, -0.11, 11.64], [-3.83, -1.37, 11.64], [-1.65, 5.6, 11.64], [-0.0, 8.23, 12.48], [-2.37, 6.85, 12.96], [-0.73, 6.97, 13.8], [-3.29, -0.0, 13.8], [-5.48, 1.26, 13.8], [-0.0, 5.48, 14.64], [-2.37, 4.11, 15.12], [-6.4, 2.63, 15.96], [-1.45, 5.48, 15.96], [-6.4, 0.11, 15.96], [-2.37, 6.85, 16.8], [-7.12, 1.37, 17.28], [-3.1, 5.6, 18.12], [-0.92, 6.85, 18.12], [-3.1, -0.11, 18.12], [-0.0, -0.0, 18.99], [-2.37, -1.36, 19.43], [-1.64, 5.4, 20.28], [-1.46, 0.02, 20.34], [-6.41, 2.84, 20.34], [-0.04, 5.49, 21.26], [-2.37, 4.12, 21.49], [-0.83, 4.25, 22.42], [-5.71, 1.21, 22.39], [-0.8, 6.86, 22.58], [-2.55, -1.3, 22.84], [-6.12, -1.21, 36.08], [-4.42, -1.8, 33.86], [-4.76, -0.03, 32.72], [-6.11, -1.21, 31.58], [-4.41, -1.8, 29.36], [-6.12, -1.17, 27.11], [-4.75, -0.04, 25.87], [-4.47, -1.82, 24.79], [-4.08, 4.67, 36.08], [-2.38, 4.08, 33.86], [-2.72, 5.84, 32.72], [-4.08, 4.67, 31.58], [-2.38, 4.08, 29.36], [-4.06, 4.68, 27.12], [-2.72, 5.81, 25.95], [-2.39, 4.07, 24.8], [-0.01, 8.19, 36.08], [-5.43, 3.49, 33.86], [-5.77, -2.97, 32.72], [-0.0, 8.19, 31.58], [-5.43, 3.49, 29.36], [-0.01, 8.19, 27.18], [-5.78, -2.92, 26.02], [-5.45, 3.55, 25.01], [-2.05, 2.32, 36.08], [-0.35, 1.73, 33.86], [-0.68, 3.49, 32.72], [-2.04, 2.32, 31.58], [-0.34, 1.73, 29.36], [-2.06, 2.32, 27.12], [-0.71, 3.5, 25.96], [-0.39, 1.68, 25.0], [-5.1, 1.73, 36.08], [-3.4, 1.14, 33.86], [-3.74, 2.9, 32.72], [-5.09, 1.73, 31.58], [-3.4, 1.14, 29.36], [-5.05, 1.71, 27.11], [-3.72, 2.91, 25.97], [-3.36, 1.1, 24.8], [-1.03, 5.25, 36.08], [-6.45, 0.55, 33.86], [-6.79, 2.32, 32.72], [-1.02, 5.25, 31.58], [-6.45, 0.55, 29.36], [-1.02, 5.23, 27.12], [-6.74, 2.3, 26.03], [-6.44, 0.61, 24.81], [-3.06, -0.62, 36.08], [-1.36, 7.02, 33.86], [-1.7, 0.55, 32.72], [-3.06, -0.62, 31.58], [-1.36, 7.02, 29.36], [-3.09, -0.66, 27.11], [-1.74, 0.52, 26.02], [-1.29, 7.0, 25.0]], "relaxed_positions_A": [[-4.75, 2.74, 7.12], [-3.95, 1.27, 7.32], [-3.87, 4.17, 7.32], [-1.68, 2.78, 7.32], [-2.37, 1.37, 8.2], [-7.12, 4.11, 8.46], [-3.11, 0.09, 9.46], [-0.9, 1.37, 9.46], [-3.11, 2.65, 9.46], [-4.75, 2.74, 10.34], [-2.37, 1.37, 10.8], [-4.02, 4.0, 11.64], [-6.2, 2.74, 11.64], [-4.02, 1.48, 11.64], [-2.37, 4.11, 12.48], [-4.75, 2.74, 12.96], [-3.1, 2.85, 13.8], [-5.67, 4.11, 13.8], [-0.73, 1.26, 13.8], [-2.37, 1.37, 14.64], [-4.75, 0.0, 15.12], [-1.65, 2.63, 15.96], [-3.83, 1.37, 15.96], [-1.65, 0.11, 15.96], [-4.75, 2.74, 16.8], [-2.37, 1.37, 17.28], [-5.48, 1.48, 18.12], [-3.29, 2.74, 18.12], [-5.48, 4.0, 18.12], [-2.37, 4.11, 18.94], [-4.76, 2.74, 19.43], [-4.02, 1.28, 20.27], [-3.85, 4.11, 20.28], [-1.63, 2.83, 20.28], [-2.35, 1.4, 21.27], [-4.75, 0.0, 21.47], [-3.22, 0.22, 22.41], [-0.79, 1.37, 22.57], [-3.04, 2.71, 22.42], [-4.71, 2.57, 22.87], [-7.12, -1.37, 7.12], [-6.32, -2.84, 7.32], [-6.25, 0.06, 7.32], [-4.05, -1.33, 7.32], [-4.75, 5.48, 8.2], [-2.37, 4.11, 8.46], [-5.49, 4.2, 9.46], [-3.27, 5.48, 9.46], [-5.49, -1.46, 9.46], [-7.12, -1.37, 10.34], [-4.75, -2.74, 10.8], [-6.4, -0.11, 11.64], [-1.45, 2.74, 11.64], [-6.4, -2.63, 11.64], [-4.75, 0.0, 12.48], [-7.12, -1.37, 12.96], [-5.48, -1.26, 13.8], [-0.92, 4.11, 13.8], [-3.1, 5.37, 13.8], [-4.75, 5.48, 14.64], [-7.12, 4.11, 15.12], [-4.02, -1.48, 15.96], [-6.2, -2.74, 15.96], [-4.02, 4.22, 15.96], [0.0, 2.74, 16.8], [-4.75, 5.48, 17.28], [-0.73, 1.48, 18.12], [-5.67, -1.37, 18.12], [-0.73, 4.0, 18.12], [-4.75, -0.0, 18.93], [-7.12, -1.38, 19.43], [-6.38, -2.86, 20.33], [-6.23, -0.01, 20.27], [-4.0, -1.28, 20.27], [-4.74, 5.44, 21.27], [-0.0, 8.22, 21.66], [-5.54, 4.11, 22.56], [-3.26, 5.38, 22.43], [-5.32, -1.44, 22.41], [-6.99, -1.26, 22.87], [-2.37, -1.37, 7.12], [-1.57, 5.38, 7.32], [-1.5, 0.06, 7.32], [-6.43, 2.78, 7.32], [-7.12, 1.37, 8.2], [-4.75, -0.0, 8.46], [-0.74, 4.2, 9.46], [-5.65, 1.37, 9.46], [-0.74, 6.76, 9.46], [-2.37, 6.85, 10.34], [-0.0, 5.48, 10.8], [-1.65, -0.11, 11.64], [-3.83, -1.37, 11.64], [-1.65, 5.6, 11.64], [0.0, 8.23, 12.48], [-2.37, 6.85, 12.96], [-0.73, 6.97, 13.8], [-3.29, 0.0, 13.8], [-5.48, 1.26, 13.8], [0.0, 5.48, 14.64], [-2.37, 4.11, 15.12], [-6.4, 2.63, 15.96], [-1.45, 5.48, 15.96], [-6.4, 0.11, 15.96], [-2.37, 6.85, 16.8], [-7.12, 1.37, 17.28], [-3.1, 5.6, 18.12], [-0.92, 6.85, 18.12], [-3.1, -0.11, 18.12], [0.0, -0.0, 18.99], [-2.37, -1.36, 19.43], [-1.64, 5.39, 20.28], [-1.46, 0.02, 20.34], [-6.41, 2.84, 20.33], [-0.04, 5.49, 21.27], [-2.37, 4.11, 21.51], [-0.83, 4.24, 22.43], [-5.71, 1.22, 22.41], [-0.8, 6.85, 22.57], [-2.55, -1.32, 22.86], [-6.13, -1.17, 36.17], [-4.42, -1.76, 33.96], [-4.76, 0.0, 32.82], [-6.12, -1.17, 31.68], [-4.42, -1.76, 29.46], [-6.11, -1.14, 27.19], [-4.75, -0.01, 25.97], [-4.44, -1.77, 24.87], [-4.09, 4.71, 36.17], [-2.39, 4.12, 33.96], [-2.73, 5.88, 32.82], [-4.08, 4.7, 31.68], [-2.39, 4.12, 29.46], [-4.06, 4.71, 27.19], [-2.72, 5.85, 26.03], [-2.39, 4.11, 24.91], [-0.02, 8.23, 36.17], [-5.44, 3.53, 33.96], [-5.78, -2.93, 32.82], [-0.01, 8.23, 31.68], [-5.44, 3.53, 29.46], [-0.0, 8.21, 27.25], [-5.78, -2.89, 26.08], [-5.44, 3.56, 25.07], [-2.05, 2.36, 36.17], [-0.35, 1.77, 33.96], [-0.69, 3.53, 32.82], [-2.05, 2.35, 31.68], [-0.35, 1.77, 29.46], [-2.06, 2.35, 27.2], [-0.7, 3.53, 26.03], [-0.36, 1.72, 25.07], [-5.11, 1.77, 36.17], [-3.41, 1.18, 33.96], [-3.75, 2.94, 32.82], [-5.1, 1.77, 31.68], [-3.4, 1.18, 29.46], [-5.06, 1.73, 27.19], [-3.71, 2.93, 26.04], [-3.39, 1.13, 24.88], [-1.04, 5.29, 36.17], [-6.46, 0.59, 33.96], [-6.8, 2.36, 32.82], [-1.03, 5.29, 31.68], [-6.46, 0.59, 29.46], [-1.02, 5.26, 27.19], [-6.74, 2.32, 26.08], [-6.43, 0.62, 24.87], [-3.07, -0.58, 36.17], [-1.37, 7.06, 33.96], [-1.71, 0.59, 32.82], [-3.07, -0.58, 31.68], [-1.37, 7.05, 29.46], [-3.09, -0.62, 27.19], [-1.74, 0.55, 26.07], [-1.32, 7.04, 25.06]], "largest_force_eV_per_A": 0.032}, "run_times": ["structure search with the learned potential PET-MAD and D3 (176 atoms): 455 s on 16 vCPUs (Intel Xeon).", "r²SCAN+rVV10 potentials and edges of a bulk crystal in our DFT code (10 atoms): 8 s on 16 vCPUs (AMD EPYC).", "HSE06 band edges of a bulk crystal in our DFT code (10 atoms): 20 s on 16 vCPUs (Intel Xeon).", "r²SCAN+rVV10 relaxation of a slab in our DFT code, 5 runs (56 to 176 atoms): 26 to 171 s each on 16 vCPUs (AMD EPYC).", "r²SCAN+rVV10 single point of a slab in our DFT code, 2 runs (176 atoms): 205 to 316 s each on 60 vCPUs (AMD EPYC, Intel Xeon).", "r²SCAN+rVV10 single point of a slab in our DFT code, 3 runs (56 to 120 atoms): 64 to 136 s each on 16 vCPUs (AMD EPYC, Intel Xeon)."]}